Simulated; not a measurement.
{"property": "nucleation of a metal on a surface: a small cluster, flat against heaped", "metal": "Zn", "atoms": 3, "substrate": "Rh(111)", "series": ["Zn clusters on Rh(111), by the number of atoms", "Clusters of 3 atoms on Rh(111), by the metal", "Clusters of 3 Zn atoms, by the substrate"], "slab": "The slab was cut from the bulk crystal, and its lowest 32 atoms are held. Its cell has 64 atoms.", "method": "Plane-wave PAW DFT, with a dipole correction, a 3×3 k-mesh and 0.15 eV of Gaussian smearing, from which the energies are extrapolated to none. PBEsol (cutoff 420 eV) chose the structures. r²SCAN+rVV10 (450 eV) and RPBE (420 eV) relaxed those again wherever they give a value, with no wider search. Each of these has its own lattice constant. In the DFT code each final energy had a search for lower electronic states with collinear spins, which doesn't try every magnetic order. There is no spin–orbit, zero-point or thermal term, and no vibrations were calculated. The free atom is in each method's lowest state, which needn't be the real atom's.", "search": "The learned potentials PET-MAD-S v1.6.0 and PET-OMat-S v1.0.0 (with D3) relaxed 200 random, grown and altered starts, and any that split or came within 4.3 Å of its periodic image was dropped. PBEsol at 420 eV on a 2×2 k-mesh shifted off Γ began to relax 12 of their low structures, and went on with 6, of which 4 had the full settings. A potential also chose some of the relaxations' steps, but every structure here ends on DFT's own forces (at most 0.06 eV/Å, or 0.08 in the other relaxed methods).", "definitions": "A cluster is heaped if an atom sits on top of others, or stands over 1.2 Å above one and clearly further from the slab, so an upright one counts. Any other is called flat, and can be tilted, puckered or even three-dimensional. Either may be a saddle. One under which a bond of the slab has parted counts apart, as reacted. Reactions, alloying and defects weren't searched for. But for their difference, the energies are of the lower of flat and heaped, and a positive binding is a gain.", "known_errors": "This method missed our own marks against measurements. In r²SCAN+rVV10, dimers' binding on metals had a median error of 47% (0.09 eV; always guessing the measured median gives 34%), too strong in 6 of 14, with the right sign in 10 of 11 changes over 0.1 eV. Lone atoms' binding, nearly all on metals, had a median error of 26% (0.53 eV; always guessing the measured median gives 15%), too strong in 21 of 26, with the right sign in 48 of 62 changes over 0.1 eV. Whether the flat cluster of six is the lower gave the observed wetting in 50 of 59 pairs, and wrongly said 'wets' in 9 and 'does not wet' in 0, while guessing that metals alone are wetted gets 50. No nitride, silica or passivated face was among these. A search of twice the effort from another seed, on 25 random pairs of this sort, ended over 0.1 eV lower for 8 of 129 structures and as much higher for 1 (by at most 1.2 eV, or 11% of that one's binding against free atoms). It found 6 forms that the first hadn't, and missed 3. With a denser mesh (and a metal one layer thicker) or a wider sheet, the binding per atom of 12 clusters of four against free atoms moved by at most 0.09 eV (2%). Heaped less flat moved by at most 0.11 eV (10% of its mean size), but for one case whose new search missed the lowest heap, by 2.0 eV.", "doubts": ["Some of these results are doubtful; see the notes after them."], "energies_eV": {"heaped less flat, for the whole cluster (positive if flat is lower)": {"PBEsol": 1.41, "r²SCAN+rVV10": 1.49, "RPBE": 1.0}, "binding per atom, against lone adatoms": {"PBEsol": 0.1, "r²SCAN+rVV10": 0.11, "RPBE": 0.05}, "binding of the last atom, against a lone adatom": {"PBEsol": 0.23, "r²SCAN+rVV10": 0.25, "RPBE": 0.13}, "energy per atom over the bulk metal": {"PBEsol": -0.52, "r²SCAN+rVV10": -0.53, "RPBE": -0.55}, "binding per atom, against free atoms": {"PBEsol": 2.1, "r²SCAN+rVV10": 2.21, "RPBE": 1.29}}, "agreement_on_the_sign": {"heaped less flat, for the whole cluster (positive if flat is lower)": "all 3 methods agree", "binding per atom, against lone adatoms": "all 3 methods agree"}, "structures_in_PBEsol": {"surface_cell_ang": [[10.69, 0.0], [5.35, 9.26]], "flat": {"shape": "planar", "raised_atoms": 0, "distances_between_neighbours_ang": [2.67, 2.68, 2.68], "each_atom's_nearest_in_the_slab_ang": ["Rh 2.52, Rh 2.52, Rh 2.53", "Rh 2.52, Rh 2.52, Rh 2.53", "Rh 2.52, Rh 2.53, Rh 2.53"], "heights_over_the_clean_slab's_highest_atom_but_H_ang": [2.0, 2.0, 2.0], "largest_move_of_a_slab_atom_but_H_ang": 0.07, "bader_charge_e": 0.77, "atoms'_Hirshfeld_moments_muB": [0.0, 0.0, 0.0], "moment_of_the_cell_muB": 0.0, "work_function_eV": 4.52, "binding_within_the_cluster_lifted_off_and_frozen_eV": 0.57, "binding_of_that_frozen_cluster_to_the_slab_eV": 5.74, "distance_to_its_periodic_image_ang": 8.0, "atoms_from_its_middle_ang": ["Zn 1.34 -0.78 0.00", "Zn -1.34 -0.78 0.00", "Zn 0.00 1.55 0.00"], "nearest_slab_atoms_ang": ["Rh 0.00 3.12 -1.97", "Rh -2.70 -1.56 -1.97", "Rh 2.70 -1.56 -1.97", "Rh 0.00 -1.61 -1.97", "Rh -1.39 0.80 -1.97", "Rh 1.39 0.80 -1.97"]}, "heaped": {"shape": "planar", "raised_atoms": 1, "distances_between_neighbours_ang": [2.48, 2.48, 3.0], "each_atom's_nearest_in_the_slab_ang": ["Rh 2.46, Rh 2.53, Rh 2.58", "Rh 2.46, Rh 2.53, Rh 2.58", "Rh 4.05"], "heights_over_the_clean_slab's_highest_atom_but_H_ang": [1.99, 1.99, 3.96], "largest_move_of_a_slab_atom_but_H_ang": 0.06, "bader_charge_e": 0.62, "atoms'_Hirshfeld_moments_muB": [0.0, 0.0, 0.0], "moment_of_the_cell_muB": 0.0, "work_function_eV": 4.3, "binding_within_the_cluster_lifted_off_and_frozen_eV": 0.43, "binding_of_that_frozen_cluster_to_the_slab_eV": 4.47, "distance_to_its_periodic_image_ang": 7.7, "atoms_from_its_middle_ang": ["Zn -0.68 -1.34 -0.66", "Zn 0.82 1.26 -0.66", "Zn -0.14 0.08 1.31"], "nearest_slab_atoms_ang": ["Rh 2.14 1.91 -2.63", "Rh -0.58 -2.81 -2.63", "Rh -0.63 1.92 -2.63", "Rh -1.97 -0.41 -2.63", "Rh 0.78 -0.45 -2.60"]}}, "lone_adatom": {"binding_against_the_free_atom_eV": {"PBEsol": 2.0, "r²SCAN+rVV10": 2.1, "RPBE": 1.24}, "in_PBEsol": {"each_atom's_nearest_in_the_slab_ang": ["Rh 2.49, Rh 2.49, Rh 2.49"], "heights_over_the_clean_slab's_highest_atom_but_H_ang": [1.93], "largest_move_of_a_slab_atom_but_H_ang": 0.06, "bader_charge_e": 0.34, "atoms'_Hirshfeld_moments_muB": [0.0], "moment_of_the_cell_muB": 0.0, "work_function_eV": 4.84}}, "free_atom's_unpaired_electrons": {"PBEsol": 0.0, "r²SCAN+rVV10": 0.0, "RPBE": 0.0}, "bulk_metal_cohesive_energy_eV": {"PBEsol": 1.58, "r²SCAN+rVV10": 1.69, "RPBE": 0.74}, "clean_slab_in_PBEsol": {"work_function_eV": 5.29}, "other_runs": "Those of the lone adatom, the clean slab and the other references are in this pair's record of two atoms, and each smaller cluster's in its own.", "notes_on_the_results": {"doubts": ["The clean slab is magnetic in r²SCAN+rVV10, which may be an artefact, and the energies there include whatever of that magnetism the metal quenches."]}, "run_times": ["search for a cluster's structures on the learned potential PET-MAD-S v1.6.0 (67 atoms): 345 s on 8 vCPUs (AMD EPYC).", "search for a cluster's structures on the learned potential PET-OMat-S v1.0.0 (67 atoms): 219 s on 8 vCPUs (AMD EPYC).", "PBEsol points of a first look at a cluster (first steps chosen on PET-MAD-S v1.6.0, corrected to them), in the DFT code, 7 runs (67 atoms): 16 to 23 s each on one H100.", "PBEsol points of a first look at a cluster (first steps chosen on PET-OMat-S v1.0.0, corrected to them), in the DFT code, 5 runs (67 atoms): 15 to 17 s each on one H100.", "PBEsol points that relax a cluster, with the search for lower states (first steps chosen on PET-MAD-S v1.6.0, corrected to them), in the DFT code, 4 runs (67 atoms): 28 to 67 s each on one H100.", "r²SCAN+rVV10 points that relax a cluster, with the search for lower states (first steps chosen on PET-MAD-S v1.6.0, corrected to them), in the DFT code, 2 runs (67 atoms): 35 to 36 s each on one H100.", "RPBE points that relax a cluster, with the search for lower states (first steps chosen on PET-MAD-S v1.6.0, corrected to them), in the DFT code, 2 runs (67 atoms): 33 to 34 s each on one H100.", "PBEsol single points of a cluster lifted off its slab, with the search for lower states, in the DFT code, 2 runs (3 atoms): 8 to 17 s each on one H100."]}